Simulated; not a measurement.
{"what": "One Ar atom of 25 eV hits hydroxylated monoclinic HfO₂(-111), with 2.3 terminal OH and 2.3 bridging OH per nm², after adding 3.1 HF per nm², along the normal, as an ion from a plasma would", "aimed_at": "point 1 of an evenly scattered sequence", "series": "Other records change one of the energy, the projectile, the angle, the aim and the surface.", "method": "Born–Oppenheimer dynamics on r²SCAN forces from plane-wave PAW DFT in VASP, at a cutoff of 400 eV, with the PAW files H_GW, O_GW_new, Hf_sv_GW, F_GW_new and Ar_GW, the Γ point, Gaussian smearing of 0.08 eV and no dipole correction. Our script moved the atoms by velocity Verlet, with a varying time step. The slab was relaxed in r²SCAN, to forces of 0.03 eV/Å, and starts at rest, with no thermal or zero-point motion. The Ar arrives as a neutral atom with 25 eV far from the surface, and stands for an ion that has been neutralised on its way in. The atoms at the slab's back are on weak springs, with friction and a mass of at least 16 daltons, so that they take up the shock as a deep solid would. Atoms over 4.6 Å to the side of the first contact have a weaker friction, which takes up what would have spread sideways, unless the projectile has touched them or they're off their sites. Spin-polarised states are tried as atoms come loose. They're also tried every 70 steps while a bond is broken. From 143 fs on, up to 32 more trials come every four steps while a recoil of B, C, N, O, S, Se, Mo or W that has been torn from its bonds has no moment, or has come back with a high spin (when a lower one is tried), and up to 20 of them every ten steps while a bond is broken and there's no spin. A torn recoil counts as loose. If a trial's state is lower, and the atom or group that gains the moment is loose, that gets the difference back as motion, having been pulled back by too high a state. Otherwise the difference is lost. Whatever comes clear of the slab is taken out of the cell, and its energy is corrected for the rest of its way by calculating it and the slab apart. The run ends 60 fs after the last atom had 1 eV or was on its way out, or at a limit of time or steps. It goes on for up to 510 fs after the hardest collision while a halogen, or a projectile heavier than He, is driven in and most of the energy is potential, since it may then rebound. If a bond has changed, an atom other than H is over 2 Å from its place, or the slab has gained or lost an atom, it's then relaxed with its back held, which is a sudden quench.", "surface": "The slab was cut from the bulk crystal, with 3 trilayers, of which the lowest is held. Water was split on it, at places that were sought with the learned potential PET-MAD and ranked in r²SCAN+rVV10. Its back has the same ending, which is held too. A terminal OH can lean over to bridge two Hf at almost no change of energy, so an adsorbate can move it. On the like face of ZrO₂ every OH is bridging. The modified layer is the lowest of 6,518 structures that a search on learned potentials tried, of which r²SCAN+rVV10 in our DFT code relaxed and ranked the best. It needn't be the form that a plasma leaves. For this impact it was thickened by 3.2 Å of its crystal. The cell is Hf₄₈O₁₀₂F₄H₁₆, over 131 Å², and 14.5 Å thick. Here only 39 atoms count as its back, and the rest are free. Before the impact, as judged by distance, 4 of the cell's 4 F atoms are already bonded to the host.", "known_errors": "This is one trajectory, and no yield or mean. The first collision changes smoothly with the aim and the energy, but what leaves and what damage stays can change wholly with a shift of a few tenths of an Å, as a real surface's vibrations would bring. The surface is undamaged, where one under a plasma is soon disordered. The electrons stay in their ground state, so an ion's neutralisation energy and any heating of the electrons are left out. Along the part of its path that lies no more than 1 Å outside the slab, Lindhard and Scharff's formula puts the projectile's loss to them at 2.2 eV (9% of its energy), which is only a rough guide for so slow an atom, and ignores the slab's gap, which should lessen it. The usual cells' sizes and frictions were tested with the learned potential NEP89 and a ZBL repulsion, on 780 impacts of Ar at 25 to 75 eV on 13 surfaces, against cells of about 800 to 1,500 atoms, which for the amorphous ones were wider but no deeper. The projectile's fate was the same in 97%, and the energy that it kept differed by a mean 0.4% of the impact's. Where either cell lost an atom off its top, both lost as many in about 70%. The counts of broken bonds differed by 28% of their mean. This sort of impact hasn't been checked against measurements.", "depths": "Depths count down from the host's top, which is the highest atom of its own elements in the slab at rest, outside any loose molecule, and are negative above that. Bonds are judged by distance.", "first_atoms_near_the_line_of_flight_in_r²SCAN": [{"atom": "Hf", "depth_Å": 2.06, "off_the_line_by_Å": 0.31, "bonded_to": "6 O", "its_shortest_bond_Å": 1.97, "Bader_charge_e": 2.61}, {"atom": "O", "depth_Å": 1.57, "off_the_line_by_Å": 1.68, "bonded_to": "3 Hf", "its_shortest_bond_Å": 2.05, "Bader_charge_e": -1.31}, {"atom": "O", "depth_Å": 4.0, "off_the_line_by_Å": 0.64, "bonded_to": "3 Hf", "its_shortest_bond_Å": 1.97, "Bader_charge_e": -1.28}, {"atom": "Hf", "depth_Å": 4.92, "off_the_line_by_Å": 1.68, "bonded_to": "7 O", "its_shortest_bond_Å": 2.03, "Bader_charge_e": 2.65}], "outcome_in_r²SCAN": "The Ar is reflected, and keeps 11.85 eV (47.4% of its energy). Nothing else leaves within 325 fs. No bond is left broken or new.", "the_trajectory_in_r²SCAN": {"fs": 325, "steps": 222, "the_projectile's_greatest_depth_Å": 0.58, "its_closest_approaches_Å": {"F": 2.87, "H": 2.8, "Hf": 1.58, "O": 2.07}, "what_came_clear": [{"what": "Ar", "through": "the top", "clear_after_fs": 88, "kinetic_energy_far_away_eV": 11.85, "degrees_from_the_normal": 17, "turned_by_degrees": 163, "cost_of_the_rest_of_its_way_when_taken_out_eV": 0.02}], "greatest_kinetic_energy_of_one_of_the_slab's_atoms_eV": {"O": {"in_the_trajectory": 0.76, "from_a_head-on_collision_of_two_free_atoms": 20.42}, "Hf": {"in_the_trajectory": 9.67, "from_a_head-on_collision_of_two_free_atoms": 14.94}, "H": {"in_the_trajectory": 0.12, "from_a_head-on_collision_of_two_free_atoms": 2.4}, "F": {"in_the_trajectory": 0.08, "from_a_head-on_collision_of_two_free_atoms": 21.84}}, "where_the_energy_is_at_the_end_eV": {"the_motion_of_all_that_left": 11.85, "the_motion_of_all_that_stayed": 4.96, "potential_energy": 5.47, "taken_up_by_friction": 3.1, "lost_by_the_total's_error": -0.38}, "some_steps": {"columns": ["fs", "the projectile's depth, Å", "its kinetic energy, eV", "its nearest atom, Å", "the slab's kinetic energy, eV", "the potential energy, eV"], "rows": [[1.2, -2.31, 25.03, "H 3.79", 0.0, -0.03], [7.1, -1.66, 25.07, "H 3.50", 0.0, -0.07], [13.0, -1.01, 25.05, "O 3.08", 0.0, -0.06], [18.9, -0.36, 24.27, "Hf 2.44", 0.01, 0.7], [26.1, 0.35, 13.1, "Hf 1.74", 0.42, 11.41], [30.1, 0.57, 1.23, "Hf 1.58", 3.07, 20.81], [39.6, 0.22, 10.22, "Hf 2.22", 10.65, 4.11], [48.6, -0.41, 11.71, "O 2.88", 8.55, 4.77], [57.6, -1.05, 11.81, "H 2.84", 6.48, 6.73], [66.6, -1.7, 11.82, "H 2.83", 4.95, 8.24], [75.6, -2.35, 11.85, "H 3.07", 4.96, 8.19], [84.6, -3.01, 11.87, "H 3.50", 5.29, 7.87], [125.1, null, null, null, 4.9, 8.11], [287.1, null, null, null, 5.18, 5.67]]}}, "the_hardest_collision": {"about": "The step with the greatest force on the projectile, before anything had left. Its potential energy counts from the slab at rest and the projectile far away, and is a single point in each method on r²SCAN's structures.", "fs": 30.1, "depth_Å": 0.57, "nearest_atom": "Hf", "distance_Å": 1.58, "r²SCAN_force_eV_per_Å": 73.4, "the_projectile's_kinetic_energy_eV": 1.23, "potential_energy_eV": {"r²SCAN": 20.81, "r²SCAN+rVV10": 20.61, "PBEsol": 20.05, "RPBE": 21.61}, "the_methods'_spread": "1.56 eV, which is 6% of the impact's energy"}, "starting_structure": {"about": "36 atoms at and beneath the first contact, relaxed in r²SCAN. All places are in Cartesian Å, with x and y from the aim, and z from the host's top. The line of flight crosses x = y = 0 at z = 2.40.", "cell": [[11.87, 0.0, 0.0], [-4.945, 11.033, 0.0], [0.0, 0.0, 28.5]], "r²SCAN_gap_on_these_k-points_eV": 4.78, "atoms": ["H -1.64 2.82 0.38", "F -0.04 3.45 0.34", "H -3.30 2.87 0.28", "F -0.74 -3.84 0.26", "H 2.31 2.45 0.16", "O 3.04 -2.39 0.00", "O -2.47 2.43 -0.02", "H 2.50 -3.23 -0.06", "O 1.64 -4.62 -0.70", "O 2.34 2.75 -0.76", "O -4.14 -1.09 -0.78", "O -1.21 -1.78 -1.37", "O -0.43 1.62 -1.57", "Hf 0.52 3.63 -1.58", "Hf -0.12 -3.62 -1.65", "O 1.21 -2.12 -1.84", "O -4.33 1.46 -1.84", "O 2.11 0.21 -1.85", "Hf 0.06 -0.31 -2.06", "Hf 3.18 -1.59 -2.16", "Hf -2.40 2.08 -2.21", "Hf 3.31 1.81 -2.37", "Hf -2.96 -1.85 -2.45", "O -2.05 0.11 -2.84", "O -1.84 -3.71 -2.90", "O -1.17 3.66 -2.96", "O 4.39 -0.01 -3.03", "O 1.59 2.72 -3.22", "O 0.12 -0.63 -4.00", "O 2.78 -1.62 -4.31", "O -2.80 2.06 -4.39", "O -2.65 -1.79 -4.57", "Hf -1.66 0.22 -4.92", "O -0.39 1.80 -5.09", "Hf 1.56 2.42 -5.24", "Hf 1.05 -1.57 -5.59"]}, "run_times": ["r²SCAN relaxation in VASP (170 atoms): 2,441 s on 32 vCPUs (Intel Xeon).", "single points of a free atom or molecule in VASP, in several spin states (r²SCAN) (1 atoms): 32 s on 16 vCPUs (AMD EPYC).", "a leg of a r²SCAN trajectory in VASP, 4 runs (171 atoms): 7,148 to 7,402 s each on 32 vCPUs (AMD EPYC, Intel Xeon).", "single points in VASP (r²SCAN, r²SCAN+rVV10, PBEsol, RPBE), 2 runs (170 to 171 atoms): 836 to 876 s each on 32 vCPUs (Intel Xeon).", "single points of a free atom or molecule in VASP, in several spin states (r²SCAN, r²SCAN+rVV10, PBEsol, RPBE) (1 atoms): 54 s on 16 vCPUs (AMD EPYC).", "r²SCAN single point in VASP, with Bader's charges by critic2 (170 atoms): 621 s on 32 vCPUs (AMD EPYC)."]}